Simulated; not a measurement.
{"formula": "Y5Ir2Ge", "space_group": "I4/mcm", "property": "Bader charges", "method": {"name": "r²SCAN, with Bader's analysis of the density", "program": "our DFT code", "known_error": "In our tests on over 100 crystals, our DFT code's and VASP's mean charges of an element differed by 0.01 e in the median, and by about 0.3 e at most, in perchlorates, where our DFT code's match a calculation with all the electrons."}, "notes": ["Sites are numbered by element in the order of the structure's list, and are given only where an element's atoms differ by 0.05 e or more.", "A Bader charge is not an oxidation state: in a salt it's usually smaller, and in an alloy it also counts how the atoms share the space.", "Our own script averages the atoms' charges, and gives any maximum of the density on a bond between two like atoms of a non-metal or metalloid to those atoms.", "Electrons between the atoms, as in an electride, count as an atom's unless the density has a maximum there.", "The values leave out spin–orbit coupling."], "values": {"mean_charges_e": {"Y": 1.47, "Ir": -2.48, "Ge": -2.31}, "charges_of_unlike_sites_e": {"Y1": 1.55, "Y2": 1.45}, "mean_basin_volumes_Å3": {"Y": 17.8, "Ir": 32.7, "Ge": 38.2}, "electrons_outside_the_atoms_per_formula_unit": 0.06}, "structure": {"cell": {"a": 7.651, "c": 13.213}, "sites": [["Y", "4c", 0, 0, 0], ["Y", "16l", 0.1621, 0.6621, 0.1398], ["Ir", "8h", 0.3639, 0.8639, 0], ["Ge", "4a", 0, 0, 0.25]], "relaxed_in": "r²SCAN", "starting_structure": "a guess, made by putting other elements into a known structure and scaling its cell"}, "ground_state": {"method": "r²SCAN", "program": "our DFT code", "energy_above_hull_meV_per_atom": 56, "magnetic_order": "none"}, "notes_on_the_results": {"notes": ["The density has maxima away from the nuclei, whose 0.06 electrons per formula unit belong to no atom."]}, "run_times": {"this_property": ["Our DFT code, r²SCAN single point with Bader charges (16 atoms, 245 k-points): 25 s on 4 vCPUs (AMD EPYC)."]}}